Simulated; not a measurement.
{"material": "Pbca ZnAs(010) on R-3m SrCN₂(01-12)", "family": "junctions of semiconductors and insulators", "design": {"substrate": "SrCN2", "film": "ZnAs", "fit": 1}, "method": "One abrupt interface between two stoichiometric slabs in vacuum, at 0 K, with the film strained to the substrate. Indices are on the axes of each space group's standard setting. Each crystal was relaxed beforehand in r²SCAN+rVV10 in VASP. The learned potential PET-MAD ranked its faces and endings, and with D3 chose the arrangement, and but for magnetic metals and some other magnets set the film's thinning and inner displacements and each slab's far face, which DFT holds as they are. r²SCAN+rVV10 in our DFT code (PAW, 480 eV, dipole correction) relaxed up to 6 Å on each side of the interface, and the same atoms of each slab alone, for up to three pairs of endings. The values are those of the pair with the highest work of separation less the cost of its two cuts, which is the potential's less what the bare slabs gain in DFT. Band edges are those of the unstrained bulk crystals in HSE06, plus any spin–orbit shift, lined up by the atoms' potentials in each slab's middle, and followed to the interface along any field there. The spin–orbit shifts of SrCN₂ and ZnAs are from r²SCAN in VASP.", "check_against_measurements": {"summary": "The valence offsets were compared with published measurements on 103 pairs, whatever face was measured, and the conduction offsets on 40, many of them derived from measured gaps. They were 0.91 and 0.93 eV off (root mean square). Half of the valence offsets were within 0.38 eV, but 19 missed by over 1 eV, and the worst by 3.9 eV. Sorted afterwards, those with a face that is said to be made neutral by a partly filled plane, or with a warning of a field, did no better than predicting no change, and those with a gap of over 6 eV were about 1.2 eV off. The work and the dipole are unchecked. About a fifth of the library was added after this comparison: most of its magnets, ordered alloys and semimetals, every crystal of over 24 atoms, and those with Pr, Nd or a noble gas.", "properties": {"valence offset": {"bar": "missed, with a mean error in a change of 0.92 eV, against a bar of 0.35 and 1.76 for predicting no change", "least_change_taken_as_resolved": "0.95 eV"}, "conduction offset": {"bar": "missed, with a mean error in a change of 0.70 eV, against a bar of 0.35 and 1.42 for predicting no change", "least_change_taken_as_resolved": "0.95 eV"}}}, "known_limit": "Our DFT code often warns that a k-mesh, which is shifted off Γ, lacks the crystal's symmetry. For 107 bulk crystals with that warning, the HSE06 gaps were within 0.1 eV of VASP's. Its effect on the slabs is untested.", "warnings": ["Nothing tests how far the two crystals would react in time, or whether this interface could be grown. Other faces, endings or oxygen contents can give very different values."], "caution": "Some of these results are doubtful; see the notes after them.", "substrate": {"formula": "SrCN2", "space_group": "R-3m", "lattice_lengths_A": [3.952, 3.952, 15.122], "face": "(01-12)", "cells_in_the_ending": 1, "outer_planes_before_relaxing": "N, SrC at 0.5 Å, N at 1.0 Å", "on_the_relaxed_bare_face": "each element's outermost atom lies at a depth of 0.0 Å for N, 0.4 Å for C and 0.4 Å for Sr", "hse06_gap_eV": 4.41, "r2scan_rvv10_gap_without_spin_orbit_coupling_eV": 3.46, "spin_orbit_coupling_included": true, "bare_ionisation_energy_eV": 5.08, "bare_electron_affinity_eV": 0.68}, "film": {"formula": "ZnAs", "space_group": "Pbca", "lattice_lengths_A": [5.661, 7.215, 7.531], "face": "(010)", "cells_in_the_ending": 1, "outer_planes_before_relaxing": "Zn₂, As₂ at 0.3 Å, As₂ at 1.4 Å, Zn₂ at 1.7 Å", "on_the_relaxed_bare_face": "each element's outermost atom lies at a depth of 0.0 Å for As and 0.7 Å for Zn", "note": "The lattice lengths are the unstrained crystal's, and the bare levels the strained film's.", "hse06_gap_eV": 0.91, "r2scan_rvv10_gap_without_spin_orbit_coupling_eV": 0.78, "spin_orbit_coupling_included": true, "bare_ionisation_energy_eV": 4.85, "bare_electron_affinity_eV": 3.94}, "fit": "1 cell of ZnAs(010) on 2 of SrCN₂(01-12), with [100] along [01-1-1], in 43.7 Å² and 104 atoms; the film is strained by +5.0% and −2.3% in the plane and −0.3% along its normal", "values": {"valence_offset_eV": 1.37, "conduction_offset_eV": -2.13, "work_of_separation_J_per_m2": 0.68, "shortest_distance_across_A": 2.02, "interface_dipole_eV": 1.13, "alignment": "straddling (type I), with the lower conduction edge in ZnAs and the higher valence edge in ZnAs"}, "standard_errors": {}, "definitions": {"valence_offset_eV": "The film's valence edge less the substrate's.", "conduction_offset_eV": "The film's conduction edge less the substrate's.", "work_of_separation_J_per_m2": "The energy to part the interface into two relaxed slabs, with the film still strained.", "shortest_distance_across_A": "The shortest distance between an atom of the substrate and one of the film.", "interface_dipole_eV": "How far joining raises the film's levels against the substrate's, from where a common vacuum level puts them."}, "search": ["the learned potential PET-MAD, with D3's dispersion, relaxed 32 placings, and has a work of separation of 0.68 J/m² for this one", "SrCN₂ ends, before relaxing and in one cell of its face, in N, SrC at 0.5 Å, N at 1.0 Å", "ZnAs ends, before relaxing and in one cell of its face, in Zn₂, As₂ at 0.3 Å, As₂ at 1.4 Å, Zn₂ at 1.7 Å"], "other_endings": [], "bonding": "shortest distance across 2.02 Å (Zn–N, the film's atom first); contacts within 1.17 times their covalent radii and 0.7 Å of both atoms' shortest: Zn–N 2.3 per nm² at 2.02 Å, As–Sr 4.6 per nm² at 3.29–3.38 Å", "structure": {"cell_A": [[0.0, 5.533, 0.0], [-7.904, 0.0, 0.0], [0.0, 0.0, 56.0]], "symbols": "N Sr C N N Sr C N N Sr C N N Sr C N N Sr C N N Sr C N N Sr C N N Sr C N N Sr C N N Sr C N N Sr C N N Sr C N Zn Zn As As As As Zn Zn Zn Zn As As As As Zn Zn Zn Zn As As As As Zn Zn Zn Zn As As As As Zn Zn Zn Zn As As As As Zn Zn Zn Zn As As As As Zn Zn Zn Zn As As As As Zn Zn", "substrate_atoms": 48, "positions_from_the_learned_potential_A": [[-7.9, 2.3, 7.14], [-1.97, 3.84, 7.54], [-3.95, 1.14, 7.5], [-3.95, 5.49, 7.88], [-1.98, 3.76, 10.11], [-3.95, 5.4, 10.54], [-1.98, 2.62, 10.58], [-1.98, 1.5, 11.06], [-0.0, 5.19, 13.17], [-1.98, 1.3, 13.68], [-3.95, 4.07, 13.68], [-3.95, 2.94, 14.19], [-1.98, 1.07, 16.29], [-3.95, 2.71, 16.8], [-1.98, 5.48, 16.8], [-1.98, 4.35, 17.31], [-7.88, 2.54, 19.42], [-1.98, 4.12, 19.93], [-3.92, 1.38, 19.96], [-3.86, 0.26, 20.46], [-1.95, 3.98, 22.66], [-4.05, 0.14, 23.07], [-2.0, 2.92, 23.24], [-2.05, 1.8, 23.8], [-3.95, 2.3, 7.14], [-5.93, 3.84, 7.54], [-7.9, 1.14, 7.5], [-7.9, 5.49, 7.88], [-5.93, 3.76, 10.11], [-7.9, 5.4, 10.54], [-5.93, 2.62, 10.58], [-5.93, 1.5, 11.06], [-3.95, 5.19, 13.17], [-5.93, 1.3, 13.68], [0.0, 4.07, 13.68], [-7.9, 2.94, 14.19], [-5.93, 1.07, 16.29], [0.0, 2.71, 16.8], [-5.93, 5.48, 16.8], [-5.93, 4.35, 17.31], [-3.97, 2.49, 19.44], [-5.92, 4.21, 19.92], [-0.03, 1.4, 19.88], [-0.08, 0.27, 20.35], [-6.03, 4.23, 22.53], [-7.88, 0.31, 22.91], [-5.95, 3.0, 22.63], [-5.87, 1.79, 22.67], [-4.42, 1.28, 48.16], [-6.42, 4.04, 48.15], [-2.7, 5.19, 48.86], [-0.24, 2.43, 48.85], [-4.1, 3.69, 47.52], [-6.74, 0.92, 47.52], [-2.04, 1.65, 47.29], [-0.89, 4.42, 47.29], [-4.49, 4.63, 45.27], [-6.35, 1.85, 45.27], [-2.63, 0.92, 45.0], [-0.3, 3.68, 45.0], [-4.24, 2.43, 43.96], [-6.6, 5.18, 43.96], [-2.38, 4.23, 43.7], [-0.55, 1.48, 43.7], [-4.5, 1.48, 41.7], [-6.34, 4.23, 41.69], [-2.65, 5.18, 41.44], [-0.29, 2.43, 41.43], [-4.25, 3.69, 40.36], [-6.61, 0.92, 40.37], [-2.4, 1.86, 40.1], [-0.57, 4.65, 40.1], [-4.52, 4.64, 38.1], [-6.35, 1.86, 38.1], [-2.65, 0.92, 37.83], [-0.29, 3.69, 37.84], [-4.24, 2.43, 36.77], [-6.6, 5.18, 36.76], [-2.38, 4.23, 36.51], [-0.55, 1.48, 36.5], [-4.5, 1.48, 34.5], [-6.34, 4.23, 34.5], [-2.65, 5.18, 34.24], [-0.29, 2.43, 34.24], [-4.25, 3.69, 33.17], [-6.61, 0.92, 33.17], [-2.4, 1.86, 32.91], [-0.57, 4.65, 32.91], [-4.52, 4.64, 30.91], [-6.35, 1.86, 30.91], [-2.65, 0.92, 30.64], [-0.29, 3.69, 30.64], [-4.25, 2.42, 29.59], [-6.59, 5.19, 29.61], [-2.41, 4.26, 29.32], [-0.56, 1.49, 29.34], [-4.56, 1.64, 27.27], [-6.06, 4.34, 27.37], [-2.82, 5.23, 27.04], [-0.23, 2.39, 27.08], [-4.25, 3.68, 25.81], [-6.61, 0.86, 25.9], [-2.29, 1.98, 25.78], [-0.49, 4.82, 26.53]], "relaxed_positions_A": [[-7.9, 2.3, 7.14], [-1.97, 3.84, 7.54], [-3.95, 1.14, 7.5], [-3.95, 5.49, 7.88], [-1.98, 3.76, 10.11], [-3.95, 5.4, 10.54], [-1.98, 2.62, 10.58], [-1.98, 1.5, 11.06], [0.0, 5.19, 13.17], [-1.98, 1.3, 13.68], [-3.95, 4.07, 13.68], [-3.95, 2.94, 14.19], [-1.98, 1.07, 16.29], [-3.95, 2.71, 16.8], [-1.98, 5.48, 16.8], [-1.98, 4.35, 17.31], [-7.88, 2.53, 19.41], [-1.98, 4.1, 19.93], [-3.92, 1.36, 19.94], [-3.86, 0.24, 20.45], [-1.94, 3.98, 22.64], [-4.04, 0.13, 23.06], [-2.0, 2.91, 23.2], [-2.05, 1.8, 23.77], [-3.95, 2.3, 7.14], [-5.93, 3.84, 7.54], [-7.9, 1.14, 7.5], [-7.9, 5.49, 7.88], [-5.93, 3.76, 10.11], [-7.9, 5.4, 10.54], [-5.93, 2.62, 10.58], [-5.93, 1.5, 11.06], [-3.95, 5.19, 13.17], [-5.93, 1.3, 13.68], [0.0, 4.07, 13.68], [-7.9, 2.94, 14.19], [-5.93, 1.07, 16.29], [0.0, 2.71, 16.8], [-5.93, 5.48, 16.8], [-5.93, 4.35, 17.31], [-3.97, 2.48, 19.43], [-5.92, 4.2, 19.92], [-0.03, 1.39, 19.86], [-0.09, 0.26, 20.32], [-6.05, 4.22, 22.53], [-7.89, 0.32, 22.9], [-5.95, 2.99, 22.61], [-5.86, 1.78, 22.62], [-4.42, 1.29, 48.17], [-6.41, 4.05, 48.16], [-2.69, 5.21, 48.86], [-0.24, 2.44, 48.86], [-4.1, 3.7, 47.53], [-6.73, 0.93, 47.53], [-2.03, 1.66, 47.3], [-0.89, 4.43, 47.3], [-4.48, 4.64, 45.28], [-6.34, 1.86, 45.28], [-2.62, 0.93, 45.01], [-0.3, 3.69, 45.01], [-4.24, 2.44, 43.97], [-6.6, 5.2, 43.96], [-2.38, 4.24, 43.71], [-0.54, 1.49, 43.71], [-4.49, 1.49, 41.7], [-6.33, 4.24, 41.7], [-2.65, 5.19, 41.45], [-0.29, 2.44, 41.44], [-4.24, 3.7, 40.37], [-6.6, 0.93, 40.37], [-2.39, 1.87, 40.11], [-0.56, 4.66, 40.11], [-4.51, 4.65, 38.11], [-6.34, 1.87, 38.11], [-2.65, 0.93, 37.84], [-0.29, 3.7, 37.85], [-4.24, 2.44, 36.78], [-6.6, 5.2, 36.77], [-2.38, 4.24, 36.52], [-0.54, 1.49, 36.51], [-4.49, 1.49, 34.51], [-6.33, 4.24, 34.51], [-2.65, 5.19, 34.25], [-0.29, 2.44, 34.25], [-4.24, 3.7, 33.18], [-6.6, 0.93, 33.18], [-2.39, 1.87, 32.92], [-0.56, 4.66, 32.92], [-4.51, 4.65, 30.92], [-6.34, 1.87, 30.92], [-2.65, 0.93, 30.65], [-0.29, 3.7, 30.65], [-4.24, 2.44, 29.59], [-6.59, 5.19, 29.61], [-2.4, 4.27, 29.32], [-0.55, 1.5, 29.34], [-4.56, 1.63, 27.27], [-6.07, 4.31, 27.35], [-2.82, 5.24, 27.02], [-0.22, 2.4, 27.07], [-4.24, 3.68, 25.8], [-6.62, 0.87, 25.89], [-2.3, 1.98, 25.77], [-0.49, 4.8, 26.48]], "largest_force_eV_per_A": 0.055}, "notes_on_the_results": {"warnings": ["The comparison with measurements had no search of the whole zone, and took every spin–orbit shift from r²SCAN, so it doesn't test how the edges of ZnAs are found here."]}, "run_times": ["structure search with the learned potential PET-MAD and D3 (104 atoms): 265 s on 16 vCPUs (AMD EPYC).", "r²SCAN+rVV10 potentials and edges of a bulk crystal in our DFT code, 2 runs (4 to 16 atoms): 7 to 8 s each on 16 vCPUs (AMD EPYC).", "HSE06 band edges of a bulk crystal in our DFT code, 2 runs (4 to 16 atoms): 6 to 13 s each on 16 vCPUs (AMD EPYC).", "r²SCAN+rVV10 relaxation of a slab in our DFT code, 3 runs (48 to 104 atoms): 48 to 361 s each on 16 vCPUs (Intel Xeon).", "r²SCAN+rVV10 single point of a slab in our DFT code, 3 runs (48 to 104 atoms): 49 to 178 s each on 16 vCPUs (Intel Xeon).", "HSE06 band edges of SrCN₂, at listed points and over the zone, in our DFT code (4 atoms): 12 s on 16 vCPUs (AMD EPYC).", "HSE06 band edges of ZnAs, at listed points and over the zone, in our DFT code (16 atoms): 15 s on 16 vCPUs (AMD EPYC)."]}